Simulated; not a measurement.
{"formula": "CuCm2O4", "space_group": "I4/mmm", "property": "altermagnetism and spin splitting", "method": {"name": "r²SCAN+U (U = 3 eV on Cu)", "program": "dft", "known_error": "Its classing of a given order agreed with a second analysis for all 137 antiferromagnets in our tests, so it is as sure as the calculated order and structure."}, "notes": ["These values belong to the calculated collinear order, which may well not be the real one, and another order would have others.", "The values leave out spin–orbit coupling.", "The remaining notes are on the crystal's structure and ground state.", "Nearly all the compounds of Cm from which the hull is built are copies of like elements' compounds, so a missing competing phase is likelier than usual.", "r²SCAN+U can choose the wrong magnetic order, or give one to a crystal that really has none."], "caution": "The crystal's structure or ground state is in some doubt; see the notes after the results.", "structure": {"cell": {"a": 3.929, "c": 12.118}, "sites": [["Cu", "2a", 0, 0, 0], ["Cm", "4e", 0, 0, 0.3516], ["O", "4c", 0, 0.5, 0], ["O", "4d", 0, 0.5, 0.25]], "relaxed_in": "r²SCAN+U (U = 3 eV on Cu)", "starting_structure": "a guess, made by putting other elements into another crystal's structure, with its cell estimated from like compounds, by learned potentials and a fit to DFT's volumes"}, "values": {"is_altermagnet": false, "largest_spin_moment_within_a_sphere_μB": 6.33}, "ground_state": {"method": "r²SCAN+U", "program": "dft", "energy_above_hull_meV_per_atom": 0, "magnetic_order": "antiferromagnetic"}, "notes_on_the_results": {"notes": ["In the calculated order, spins are opposed in half of the Cm–Cu pairs at 3.31 Å and in all of the Cm–Cm pairs at 3.60 Å. The real crystal's pattern can be another.", "It isn't an altermagnet, since a translation takes one spin's atoms to the other's, which makes the two spins' bands the same at every k-point. None of the orders that were searched is one.", "The remaining notes are on the crystal's structure and ground state.", "The crystal comes out as a metal with its U, which suits insulators: a U favours moments, and an order of charges or orbitals that would open a gap can be missed.", "Spin–orbit coupling takes the ground state's density of states at the Fermi level from 0.14 to 0.27 per eV per atom."]}}